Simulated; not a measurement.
{"material": "amorphous Si₁₇S₈₃", "family": "chalcogenide glasses", "design": {"Ge": 0, "As": 0, "Sb": 0, "Si": 17, "Ga": 0, "chalcogens": {"S": 100}}, "nominal_atomic_percent": {"Si": 17, "S": 83.0}, "method": "One small cell of this glass, which a learned potential quenched from the melt. r²SCAN-D3 in the DFT code relaxed the atoms without spin, in a cell whose volume the potential had set, and HSE06 was run on the result. A gap lies between a cell's highest filled and lowest empty levels at Γ. The gap without tail states leaves about four orbitals per hundred atoms out of each band. The formation energy is from the elements' crystals, with no correction. The quench is many orders of magnitude faster than any real melt's, and the glass has no hydrogen or pores, so a deposited film may be denser or lighter. This composition may crystallise or unmix when it is really melted. In tests r²SCAN-D3 lowered the potential's resting cells by 20 to 75 meV/atom, so the potential's structures are approximate.", "check_against_measurements": "None of these values has been checked against measurements.", "atoms_in_the_cell": {"S": 65, "Si": 13}, "shows_crystalline_order": false, "formation_energy_ev_per_atom": -0.28, "r2scan_gap_ev": 2.238, "r2scan_gap_without_tail_states_ev": 2.738, "hse06_gap_ev": 3.02, "hse06_gap_without_tail_states_ev": 3.552, "relaxation": {"converged": true, "steps": 24, "energy_change_ev": -3.601, "largest_force_left_ev_per_angstrom": 0.051}, "structure_from_the_learned_potential": {"cubic_cell_side_angstrom": 13.193, "positions_angstrom": {"S": [[4.469, 1.817, 7.504], [11.034, 11.387, 9.135], [12.133, 7.41, 0.791], [7.779, 12.106, 10.203], [11.741, 9.572, 8.388], [11.759, 8.433, 2.521], [9.309, 3.56, 7.953], [8.391, 11.201, 3.519], [9.77, 2.819, 4.344], [3.468, 1.676, 9.309], [9.864, 8.908, 5.585], [0.782, 3.376, 4.432], [5.177, 9.349, 3.074], [7.283, 6.2, 6.522], [12.073, 8.847, 12.52], [2.047, 0.182, 5.57], [8.633, 12.119, 6.732], [0.429, 8.972, 3.219], [5.103, 8.383, 8.619], [3.748, 1.844, 3.371], [3.438, 3.348, 6.579], [3.838, 6.508, 6.308], [9.29, 10.32, 0.233], [0.785, 4.343, 9.096], [6.817, 4.092, 1.877], [7.564, 9.258, 0.773], [9.214, 5.801, 3.169], [10.615, 4.311, 3.178], [2.099, 7.181, 9.977], [2.988, 4.468, 0.031], [10.089, 9.006, 12.05], [5.399, 12.433, 4.913], [3.481, 0.845, 0.113], [7.425, 2.293, 10.358], [11.911, 12.293, 1.889], [10.769, 1.018, 10.148], [4.319, 13.083, 9.955], [2.859, 4.926, 2.039], [2.655, 6.977, 2.073], [9.82, 1.172, 3.183], [8.32, 9.23, 8.786], [2.791, 11.674, 2.647], [9.927, 2.482, 13.04], [6.121, 3.535, 0.038], [8.236, 5.544, 1.404], [6.139, 12.378, 1.397], [1.602, 8.378, 8.318], [5.473, 5.003, 9.121], [11.684, 0.305, 3.523], [11.144, 2.646, 11.381], [12.915, 0.316, 0.527], [1.367, 7.222, 3.689], [7.263, 5.713, 9.938], [3.157, 10.027, 5.911], [3.547, 10.878, 12.587], [6.549, 9.41, 6.073], [8.988, 0.638, 12.921], [7.744, 2.274, 8.317], [1.131, 13.011, 10.806], [0.009, 12.062, 12.251], [10.358, 6.529, 8.185], [0.462, 6.008, 10.244], [4.854, 5.067, 12.674], [13.001, 3.26, 6.251], [0.297, 4.999, 7.182]], "Si": [[5.031, 10.339, 4.968], [8.947, 11.248, 8.669], [6.766, 10.521, 2.293], [5.49, 6.524, 7.638], [3.532, 13.062, 4.084], [8.764, 0.686, 10.806], [8.309, 10.386, 5.474], [2.458, 2.211, 5.04], [8.469, 5.537, 8.161], [9.991, 8.546, 7.696], [3.075, 12.751, 11.655], [3.457, 8.386, 7.257], [4.05, 12.188, 0.989]]}}, "structure_relaxed_by_dft": {"cubic_cell_side_angstrom": 13.193, "positions_angstrom": {"S": [[4.713, 1.362, 7.548], [11.35, 11.659, 8.86], [12.011, 7.303, 0.708], [7.851, 12.524, 9.458], [11.954, 10.123, 7.564], [11.411, 8.188, 2.46], [9.624, 3.92, 7.961], [8.559, 10.843, 3.125], [9.183, 3.043, 4.526], [4.43, 0.798, 9.424], [9.88, 8.615, 5.376], [0.753, 3.115, 4.641], [5.276, 9.117, 3.034], [7.43, 6.408, 6.806], [11.762, 8.729, 12.442], [2.004, 12.947, 5.4], [9.153, 12.093, 6.175], [13.037, 9.071, 3.339], [5.337, 8.739, 8.819], [3.664, 1.819, 3.492], [3.22, 2.745, 6.954], [4.028, 6.441, 6.918], [8.512, 9.797, 12.412], [1.504, 4.63, 8.999], [6.554, 3.898, 1.238], [7.347, 8.681, 0.591], [8.683, 5.845, 2.808], [10.131, 4.727, 3.762], [2.19, 7.59, 10.251], [2.509, 6.202, 0.609], [9.874, 8.494, 11.661], [5.435, 12.347, 4.661], [3.623, 0.332, 12.691], [7.538, 2.627, 10.193], [11.284, 12.586, 1.881], [10.791, 1.327, 9.81], [3.384, 12.113, 9.372], [2.161, 5.423, 2.477], [2.406, 6.966, 3.833], [9.153, 1.582, 3.133], [8.712, 9.54, 8.612], [2.869, 11.603, 2.385], [10.252, 2.124, 12.839], [5.39, 4.681, 12.956], [8.368, 4.919, 1.013], [6.232, 12.014, 1.104], [1.852, 8.827, 8.605], [5.959, 5.451, 9.751], [10.855, 0.322, 3.566], [11.734, 1.353, 11.701], [13.174, 0.171, 1.128], [0.602, 7.582, 4.557], [7.863, 6.197, 10.195], [3.347, 9.78, 5.862], [3.633, 10.274, 12.478], [6.752, 9.614, 6.094], [8.836, 0.593, 12.615], [7.907, 2.786, 8.164], [0.696, 11.93, 11.357], [0.481, 11.626, 0.211], [10.745, 6.847, 8.273], [0.772, 6.114, 10.192], [4.528, 6.478, 0.364], [12.891, 3.623, 6.364], [0.686, 5.223, 7.146]], "Si": [[5.192, 10.245, 4.867], [9.303, 11.545, 8.245], [6.83, 10.161, 2.043], [5.756, 6.763, 8.099], [3.535, 12.923, 3.9], [8.786, 0.929, 10.498], [8.548, 10.286, 5.185], [2.376, 1.839, 5.211], [8.837, 5.866, 8.289], [10.296, 8.763, 7.471], [2.839, 11.979, 11.435], [3.676, 8.455, 7.528], [4.159, 11.807, 0.672]]}}, "run_times": ["a learned potential's quench at 0.5 K/ps in LAMMPS, 4 melts to a run, 4 runs (400 atoms): 4,321 to 4,569 s each on 4 vCPUs (Intel Xeon).", "a learned potential's quench of 6 small cells in LAMMPS (81 atoms): 223 s on 4 vCPUs (AMD EPYC).", "r²SCAN-D3 relaxation, 6 runs (78 to 82 atoms): 83 to 1,054 s each on 16 vCPUs (AMD EPYC, Intel Xeon).", "r²SCAN-D3 single point, 6 runs (78 to 82 atoms): 5 to 13 s each on 16 vCPUs (AMD EPYC, Intel Xeon).", "HSE06 single point, 5 runs (78 to 82 atoms): 12 to 29 s each on 16 vCPUs (AMD EPYC, Intel Xeon).", "HSE06 single point (81 atoms): 144 s on 16 vCPUs (AMD EPYC)."]}